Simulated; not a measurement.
{"series": "Wet etching by F⁻, with 3 further water molecules: Si–NHSiH₃, with NH₂ or H on the centre", "what_changes": "the number of H groups on the centre", "about": "These values are gathered from the members' own records, and the series may have further members that aren't given here. A pair of members is compared in the methods that have both. The methods disagree on it if two put it in opposite orders, each by more than any stated margin, and it's otherwise too close to tell if one is within that margin. Signs are counted likewise. A percentage is null where the mean size is within the margin. Agreement between methods doesn't show that they're right.", "quantities": [{"quantity": "the free-energy barrier at 25 °C, in kJ/mol, as the largest rise from the separate reactants, their complex or an intermediate", "methods_and_checks": ["Each cluster is a free molecule, whose name gives the bond that breaks after a dash, or as atoms 1 and 2 of its SMILES, and one step's rate isn't a film's etch rate. The functionals' values are def2-TZVPD single points by PySCF 2.15.1, in SMD water unless another continuum is named, on B3LYP-D4's structures, which a learned potential proposed, and with B3LYP-D4's vibrations. Any CCSD(T) is Psi4 1.11's DLPNO, with MP2's correction to the basis limit and ωB97M-V's solvation. The separate reactants are the cluster alone, and the etchant with its waters, each at 1 mol/L but for water, which is pure. Every method's barrier is along the path whose top is the lowest found by ωB97M-V, though it may start from a minimum beside that path, and every method's highest free energy is on that same path, which needn't be the lowest by the other methods. These calculations missed their check against measurements. ωB97M-V's barriers are 13 kJ/mol (17%) off on average for molecules in water, and order 49 of 53 clearly different pairs rightly, but its differences are about as far off as the measured ones are large. Against films' etch rates it's 27 kJ/mol (30%) off for Si, Ge and their compounds, and 44 (54%) too low for metals' oxides. It orders only 24 of 35 clear pairs of films rightly, and wrongly makes nitride faster than silica in dilute HF, and Ge slower than Si in H₂O₂."], "members": [{"member": "Si(NH₂)₃–NHSiH₃", "note": "Associative.", "ωB97M-V": 85.3, "PBE0-D3(BJ)": 85.6, "r²SCAN-D4": 77.5, "LC-ωPBE-D3(BJ)": 93.7, "CCSD(T)": 92.0, "ωB97M-V in C-PCM": 94.1}, {"member": "SiH(NH₂)₂–NHSiH₃", "note": "Associative.", "ωB97M-V": 69.1, "PBE0-D3(BJ)": 71.8, "r²SCAN-D4": 61.3, "LC-ωPBE-D3(BJ)": 78.0, "CCSD(T)": 74.5, "ωB97M-V in C-PCM": 71.0}, {"member": "SiH₂(NH₂)–NHSiH₃", "note": "Associative.", "ωB97M-V": 68.7, "PBE0-D3(BJ)": 71.6, "r²SCAN-D4": 59.1, "LC-ωPBE-D3(BJ)": 76.6, "CCSD(T)": 75.7, "ωB97M-V in C-PCM": 66.2}, {"member": "SiH₃–NHSiH₃", "note": "Associative. Its record lists a doubt.", "ωB97M-V": 78.0, "PBE0-D3(BJ)": 80.7, "r²SCAN-D4": 72.8, "LC-ωPBE-D3(BJ)": 85.5, "CCSD(T)": 81.0, "ωB97M-V in C-PCM": 80.3}], "agreement": {"margin": 4.0, "all methods": {"on_each_member's_sign": {"agree": 4, "disagree": 0}, "on_each_pair's_order": {"agree": 5, "disagree": 0, "too_close_to_tell": 1}}, "PBE0-D3(BJ) against ωB97M-V": {"on_each_member's_sign": {"agree": 4, "disagree": 0}, "on_each_pair's_order": {"agree": 5, "disagree": 0, "too_close_to_tell": 1}, "mean_difference": 2.15, "mean_absolute_difference_as_percent_of_the_mean_size": 2.9, "mean_absolute_difference_in_changes_between_members_as_percent_of_their_mean_size": 13.3}, "r²SCAN-D4 against ωB97M-V": {"on_each_member's_sign": {"agree": 4, "disagree": 0}, "on_each_pair's_order": {"agree": 5, "disagree": 0, "too_close_to_tell": 1}, "mean_difference": -7.6, "mean_absolute_difference_as_percent_of_the_mean_size": 10.1, "mean_absolute_difference_in_changes_between_members_as_percent_of_their_mean_size": 22.5}, "LC-ωPBE-D3(BJ) against ωB97M-V": {"on_each_member's_sign": {"agree": 4, "disagree": 0}, "on_each_pair's_order": {"agree": 5, "disagree": 0, "too_close_to_tell": 1}, "mean_difference": 8.18, "mean_absolute_difference_as_percent_of_the_mean_size": 10.9, "mean_absolute_difference_in_changes_between_members_as_percent_of_their_mean_size": 8.0}, "CCSD(T) against ωB97M-V": {"on_each_member's_sign": {"agree": 4, "disagree": 0}, "on_each_pair's_order": {"agree": 5, "disagree": 0, "too_close_to_tell": 1}, "mean_difference": 5.53, "mean_absolute_difference_as_percent_of_the_mean_size": 7.3, "mean_absolute_difference_in_changes_between_members_as_percent_of_their_mean_size": 22.7}, "ωB97M-V in C-PCM against ωB97M-V": {"on_each_member's_sign": {"agree": 4, "disagree": 0}, "on_each_pair's_order": {"agree": 5, "disagree": 0, "too_close_to_tell": 1}, "mean_difference": 2.62, "mean_absolute_difference_as_percent_of_the_mean_size": 5.1, "mean_absolute_difference_in_changes_between_members_as_percent_of_their_mean_size": 58.4}}}, {"quantity": "the path's highest free energy above the separate reactants at 25 °C, in kJ/mol", "methods_and_checks": ["Each cluster is a free molecule, whose name gives the bond that breaks after a dash, or as atoms 1 and 2 of its SMILES, and one step's rate isn't a film's etch rate. The functionals' values are def2-TZVPD single points by PySCF 2.15.1, in SMD water unless another continuum is named, on B3LYP-D4's structures, which a learned potential proposed, and with B3LYP-D4's vibrations. Any CCSD(T) is Psi4 1.11's DLPNO, with MP2's correction to the basis limit and ωB97M-V's solvation. The separate reactants are the cluster alone, and the etchant with its waters, each at 1 mol/L but for water, which is pure. Every method's barrier is along the path whose top is the lowest found by ωB97M-V, though it may start from a minimum beside that path, and every method's highest free energy is on that same path, which needn't be the lowest by the other methods. These calculations missed their check against measurements. ωB97M-V's barriers are 13 kJ/mol (17%) off on average for molecules in water, and order 49 of 53 clearly different pairs rightly, but its differences are about as far off as the measured ones are large. Against films' etch rates it's 27 kJ/mol (30%) off for Si, Ge and their compounds, and 44 (54%) too low for metals' oxides. It orders only 24 of 35 clear pairs of films rightly, and wrongly makes nitride faster than silica in dilute HF, and Ge slower than Si in H₂O₂."], "members": [{"member": "Si(NH₂)₃–NHSiH₃", "ωB97M-V": 85.3, "PBE0-D3(BJ)": 85.6, "r²SCAN-D4": 77.5, "LC-ωPBE-D3(BJ)": 93.7, "CCSD(T)": 92.0, "ωB97M-V in C-PCM": 94.1}, {"member": "SiH(NH₂)₂–NHSiH₃", "ωB97M-V": 69.1, "PBE0-D3(BJ)": 71.8, "r²SCAN-D4": 61.3, "LC-ωPBE-D3(BJ)": 78.0, "CCSD(T)": 74.5, "ωB97M-V in C-PCM": 71.0}, {"member": "SiH₂(NH₂)–NHSiH₃", "ωB97M-V": 68.7, "PBE0-D3(BJ)": 71.6, "r²SCAN-D4": 59.1, "LC-ωPBE-D3(BJ)": 76.6, "CCSD(T)": 75.7, "ωB97M-V in C-PCM": 66.2}, {"member": "SiH₃–NHSiH₃", "ωB97M-V": 78.0, "PBE0-D3(BJ)": 80.7, "r²SCAN-D4": 72.8, "LC-ωPBE-D3(BJ)": 85.5, "CCSD(T)": 81.0, "ωB97M-V in C-PCM": 80.3}], "agreement": {"margin": 4.0, "all methods": {"on_each_member's_sign": {"agree": 4, "disagree": 0}, "on_each_pair's_order": {"agree": 5, "disagree": 0, "too_close_to_tell": 1}}, "PBE0-D3(BJ) against ωB97M-V": {"on_each_member's_sign": {"agree": 4, "disagree": 0}, "on_each_pair's_order": {"agree": 5, "disagree": 0, "too_close_to_tell": 1}, "mean_difference": 2.15, "mean_absolute_difference_as_percent_of_the_mean_size": 2.9, "mean_absolute_difference_in_changes_between_members_as_percent_of_their_mean_size": 13.3}, "r²SCAN-D4 against ωB97M-V": {"on_each_member's_sign": {"agree": 4, "disagree": 0}, "on_each_pair's_order": {"agree": 5, "disagree": 0, "too_close_to_tell": 1}, "mean_difference": -7.6, "mean_absolute_difference_as_percent_of_the_mean_size": 10.1, "mean_absolute_difference_in_changes_between_members_as_percent_of_their_mean_size": 22.5}, "LC-ωPBE-D3(BJ) against ωB97M-V": {"on_each_member's_sign": {"agree": 4, "disagree": 0}, "on_each_pair's_order": {"agree": 5, "disagree": 0, "too_close_to_tell": 1}, "mean_difference": 8.18, "mean_absolute_difference_as_percent_of_the_mean_size": 10.9, "mean_absolute_difference_in_changes_between_members_as_percent_of_their_mean_size": 8.0}, "CCSD(T) against ωB97M-V": {"on_each_member's_sign": {"agree": 4, "disagree": 0}, "on_each_pair's_order": {"agree": 5, "disagree": 0, "too_close_to_tell": 1}, "mean_difference": 5.53, "mean_absolute_difference_as_percent_of_the_mean_size": 7.3, "mean_absolute_difference_in_changes_between_members_as_percent_of_their_mean_size": 22.7}, "ωB97M-V in C-PCM against ωB97M-V": {"on_each_member's_sign": {"agree": 4, "disagree": 0}, "on_each_pair's_order": {"agree": 5, "disagree": 0, "too_close_to_tell": 1}, "mean_difference": 2.62, "mean_absolute_difference_as_percent_of_the_mean_size": 5.1, "mean_absolute_difference_in_changes_between_members_as_percent_of_their_mean_size": 58.4}}}]}